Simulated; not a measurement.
{"material": "C2/c Lu₂SiO₅(20-1) on P6₃/mmc Zr₂N₂S(0001)", "family": "junctions of semiconductors and insulators", "design": {"substrate": "Zr2N2S", "film": "Lu2SiO5", "fit": 1}, "method": "One abrupt interface between two stoichiometric slabs in vacuum, at 0 K, with the film strained to the substrate. Indices are on the axes of each space group's standard setting. Each crystal was relaxed beforehand in r²SCAN+rVV10 in VASP. The learned potential PET-MAD ranked its faces and endings, and with D3 chose the arrangement, and but for magnetic metals and some other magnets set the film's thinning and inner displacements and each slab's far face, which DFT holds as they are. r²SCAN+rVV10 in our DFT code (PAW, 480 eV, dipole correction) relaxed up to 6 Å on each side of the interface, and the same atoms of each slab alone, for up to three pairs of endings. The values are those of the pair with the highest work of separation less the cost of its two cuts, which is the potential's less what the bare slabs gain in DFT. Band edges are those of the unstrained bulk crystals in HSE06, plus any spin–orbit shift from r²SCAN in VASP, lined up by the atoms' potentials in each slab's middle, and followed to the interface along any field there.", "check_against_measurements": {"summary": "The valence offsets were compared with published measurements on 103 pairs, whatever face was measured, and the conduction offsets on 40, many of them derived from measured gaps. They were 0.91 and 0.93 eV off (root mean square). Half of the valence offsets were within 0.38 eV, but 19 missed by over 1 eV, and the worst by 3.9 eV. Sorted afterwards, those with a face that is said to be made neutral by a partly filled plane, or with a warning of a field, did no better than predicting no change, and those with a gap of over 6 eV were about 1.2 eV off. The work and the dipole are unchecked. About a fifth of the library was added after this comparison: most of its magnets, ordered alloys and semimetals, every crystal of over 24 atoms, and those with Pr, Nd or a noble gas.", "properties": {"valence offset": {"bar": "missed, with a mean error in a change of 0.92 eV, against a bar of 0.35 and 1.76 for predicting no change", "least_change_taken_as_resolved": "0.95 eV"}, "conduction offset": {"bar": "missed, with a mean error in a change of 0.70 eV, against a bar of 0.35 and 1.42 for predicting no change", "least_change_taken_as_resolved": "0.95 eV"}}}, "known_limit": "Where our DFT code holds a lanthanide's 4f shell in the core, it uses pslibrary's PAW files with an added f projector. That projector was set by agreement with VASP, so a repeat in VASP isn't wholly independent.", "warnings": ["The 4f electrons of Lu are held in the core, as for a trivalent atom, by pslibrary's PAW files with an added f projector that was set by agreement with VASP.", "Only those faces of Lu₂SiO₅ that have small cells were tried, so it may have one of lower energy.", "Nothing tests how far the two crystals would react in time, or whether this interface could be grown. Other faces, endings or oxygen contents can give very different values."], "caution": "Some of these results are doubtful; see the notes after them.", "substrate": {"formula": "Zr2N2S", "space_group": "P6_3/mmc", "lattice_lengths_A": [3.612, 3.612, 12.842], "face": "(0001)", "cells_in_the_ending": 1, "outer_planes_before_relaxing": "N, Zr at 0.4 Å, S at 2.3 Å", "on_the_relaxed_bare_face": "each element's outermost atom lies at a depth of 0.0 Å for N, 0.5 Å for Zr and 2.4 Å for S", "hse06_gap_eV": 1.43, "r2scan_rvv10_gap_without_spin_orbit_coupling_eV": 0.88, "spin_orbit_coupling_included": true, "bare_ionisation_energy_eV": 5.73, "bare_electron_affinity_eV": 4.3}, "film": {"formula": "Lu2SiO5", "space_group": "C2/c", "lattice_lengths_A": [14.141, 6.564, 10.09], "face": "(20-1)", "cells_in_the_ending": 1, "outer_planes_before_relaxing": "O, LuO at 1.1 Å, LuSiO at 1.4 Å, O₂ at 1.6 Å", "on_the_relaxed_bare_face": "each element's outermost atom lies at a depth of 0.0 Å for O, 0.9 Å for Lu and 1.0 Å for Si", "note": "The lattice lengths are the unstrained crystal's, and the bare levels the strained film's.", "hse06_gap_eV": 6.52, "r2scan_rvv10_gap_without_spin_orbit_coupling_eV": 5.37, "spin_orbit_coupling_included": true, "bare_ionisation_energy_eV": 7.6, "bare_electron_affinity_eV": 1.08}, "fit": "1 cell of Lu₂SiO₅(20-1) on 5 of Zr₂N₂S(0001), with [010] along [1-100], in 56.5 Å² and 196 atoms; the film is strained by +3.6% and −4.7% in the plane and +0.5% along its normal", "values": {"valence_offset_eV": -2.25, "conduction_offset_eV": 2.83, "work_of_separation_J_per_m2": 1.65, "shortest_distance_across_A": 1.83, "interface_dipole_eV": -0.38, "alignment": "straddling (type I), with the lower conduction edge in Zr₂N₂S and the higher valence edge in Zr₂N₂S"}, "standard_errors": {}, "definitions": {"valence_offset_eV": "The film's valence edge less the substrate's.", "conduction_offset_eV": "The film's conduction edge less the substrate's.", "work_of_separation_J_per_m2": "The energy to part the interface into two relaxed slabs, with the film still strained.", "shortest_distance_across_A": "The shortest distance between an atom of the substrate and one of the film.", "interface_dipole_eV": "How far joining raises the film's levels against the substrate's, from where a common vacuum level puts them."}, "search": ["the learned potential PET-MAD, with D3's dispersion, relaxed 32 placings, and has a work of separation of 1.66 J/m² for this one", "Zr₂N₂S ends, before relaxing and in one cell of its face, in N, Zr at 0.4 Å, S at 2.3 Å", "Lu₂SiO₅ ends, before relaxing and in one cell of its face, in O, LuO at 1.1 Å, LuSiO at 1.4 Å, O₂ at 1.6 Å"], "other_endings": [], "bonding": "shortest distance across 1.83 Å (Si–N, the film's atom first); contacts within 1.17 times their covalent radii and 0.7 Å of both atoms' shortest: Si–N 1.8 per nm² at 1.83 Å, O–Zr 7.1 per nm² at 2.05–2.23 Å, Lu–N 7.1 per nm² at 2.43–2.92 Å", "structure": {"cell_A": [[0.0, 6.256, 0.0], [-9.029, -3.128, 0.0], [0.0, 0.0, 60.48]], "symbols": "N Zr S Zr N N Zr S Zr N N Zr S Zr N N Zr S Zr N N Zr S Zr N N Zr S Zr N N Zr S Zr N N Zr S Zr N N Zr S Zr N N Zr S Zr N N Zr S Zr N N Zr S Zr N N Zr S Zr N N Zr S Zr N N Zr S Zr N N Zr S Zr N N Zr S Zr N N Zr S Zr N N Zr S Zr N N Zr S Zr N O O Lu O Si Lu O O O O Lu Si O Lu O O O O Lu O Si Lu O O O O Lu Si O Lu O O O O Lu O Si Lu O O O O Lu Si O Lu O O O O Lu O Si Lu O O O O Lu Si O Lu O O O O Lu O Si Lu O O O O Lu Si O Lu O O O O Lu O Si Lu O O O O Lu Si O Lu O O", "substrate_atoms": 100, "positions_from_the_learned_potential_A": [[-5.42, 1.05, 7.52], [-7.22, 2.09, 8.06], [-7.22, 0.0, 9.94], [-7.23, 2.09, 11.83], [-5.42, 1.04, 12.27], [-7.22, 2.09, 14.01], [-5.42, 1.04, 14.45], [-7.22, -0.0, 16.35], [-5.42, 1.04, 18.24], [-7.22, 2.09, 18.69], [-5.42, 1.04, 20.43], [-7.22, 2.09, 20.87], [-7.22, -0.0, 22.77], [-7.22, 2.09, 24.66], [-5.42, 1.04, 25.11], [-7.22, 2.09, 26.84], [-5.42, 1.04, 27.31], [-7.22, -0.03, 29.2], [-5.41, 0.92, 31.24], [-7.24, 1.92, 31.64], [-1.8, 1.05, 7.52], [-3.61, 2.09, 8.06], [-3.61, 0.0, 9.94], [-3.61, 2.09, 11.83], [-1.81, 1.04, 12.27], [-3.61, 2.09, 14.01], [-1.81, 1.04, 14.45], [-3.61, -0.0, 16.35], [-1.81, 1.04, 18.24], [-3.61, 2.09, 18.69], [-1.81, 1.04, 20.43], [-3.61, 2.09, 20.87], [-3.61, -0.0, 22.77], [-3.61, 2.09, 24.66], [-1.81, 1.04, 25.11], [-3.61, 2.09, 26.85], [-1.82, 1.04, 27.24], [-3.67, -0.03, 29.18], [-1.81, 1.13, 30.74], [-3.48, 1.97, 31.63], [-3.61, 4.18, 7.52], [-5.42, -1.04, 8.06], [-5.42, 3.13, 9.94], [-5.42, -1.04, 11.83], [-3.61, 4.17, 12.27], [-5.42, -1.04, 14.01], [-3.61, 4.17, 14.45], [-5.42, 3.13, 16.35], [-3.61, 4.17, 18.24], [-5.42, -1.04, 18.69], [-3.61, 4.17, 20.43], [-5.42, -1.04, 20.87], [-5.42, 3.13, 22.77], [-5.42, -1.04, 24.66], [-3.61, 4.17, 25.11], [-5.42, -1.05, 26.85], [-3.62, 4.18, 27.28], [-5.4, 3.04, 29.26], [-3.6, 4.11, 31.25], [-5.51, -1.24, 31.6], [-7.22, -2.08, 7.52], [-9.03, -1.04, 8.06], [-9.03, -3.13, 9.94], [-0.0, 2.09, 11.83], [-7.22, -2.09, 12.27], [0.0, 2.09, 14.01], [-7.22, -2.09, 14.45], [0.0, 0.0, 16.35], [-7.22, -2.09, 18.24], [0.0, 2.09, 18.69], [-7.22, -2.09, 20.43], [0.0, 2.09, 20.87], [0.0, 0.0, 22.77], [0.0, 2.09, 24.66], [-7.22, -2.09, 25.11], [-0.01, 2.08, 26.84], [-7.22, -2.08, 27.29], [-8.99, 3.11, 29.13], [-7.25, -2.24, 31.07], [-9.02, -1.02, 31.52], [-9.03, 1.05, 7.52], [-1.8, 5.22, 8.06], [-1.81, 3.13, 9.94], [-1.81, 5.21, 11.83], [0.0, 4.17, 12.27], [-1.81, 5.21, 14.01], [0.0, 4.17, 14.45], [-1.81, 3.13, 16.35], [0.0, 4.17, 18.24], [-1.81, 5.21, 18.69], [0.0, 4.17, 20.43], [-1.81, 5.21, 20.87], [-1.81, 3.13, 22.77], [-1.81, 5.21, 24.66], [0.0, 4.17, 25.11], [-1.81, 5.22, 26.84], [-9.01, 1.04, 27.27], [-1.82, 3.23, 29.16], [-0.06, 4.23, 31.07], [-1.83, 5.5, 31.53], [-4.15, 3.74, 52.96], [-0.35, 4.13, 52.48], [-0.95, -0.04, 52.22], [-7.69, 3.04, 52.18], [-3.94, 2.33, 52.19], [-7.35, 1.0, 51.83], [-2.44, 1.64, 52.36], [-6.52, -0.96, 51.56], [-5.03, 1.12, 52.15], [-0.08, 1.47, 50.93], [-4.34, -1.0, 51.4], [-7.54, -2.09, 51.03], [-3.85, 2.98, 50.66], [-1.43, 3.17, 50.88], [-2.15, 5.35, 50.75], [-8.35, 0.73, 49.95], [-6.98, 3.64, 49.61], [-4.39, -0.95, 49.11], [-4.93, 3.13, 48.8], [-2.15, 3.43, 48.64], [-7.94, 0.97, 48.41], [-2.21, -0.72, 48.53], [-6.4, 1.51, 48.26], [-1.12, 1.11, 48.25], [-0.0, 5.06, 47.71], [-3.71, 1.58, 47.8], [-8.01, -2.42, 47.62], [-2.2, 2.16, 47.64], [-7.85, -0.3, 47.4], [-5.18, -0.05, 47.26], [-5.8, 4.04, 47.08], [-3.1, -0.63, 46.48], [-1.76, 2.47, 46.12], [-8.14, -2.21, 45.5], [-8.72, -0.03, 45.33], [-6.02, -0.31, 45.17], [-2.7, 5.28, 44.96], [-5.94, 3.83, 44.94], [-1.2, 4.67, 44.76], [-4.9, 1.94, 44.8], [-3.79, 4.29, 44.31], [-7.5, 1.56, 44.35], [-2.76, 2.39, 44.16], [-5.99, 0.94, 44.14], [-2.68, 0.28, 43.93], [-9.01, 3.13, 43.77], [-0.56, 2.18, 43.61], [-6.94, 3.76, 42.98], [-5.59, 0.6, 42.62], [-2.9, 2.19, 42.02], [-3.52, 0.02, 41.84], [-0.86, 0.27, 41.71], [-6.5, -2.18, 41.46], [-0.69, 2.39, 41.48], [-4.98, -1.63, 41.3], [-8.68, 1.17, 41.34], [-7.62, -1.19, 40.8], [-2.29, 4.73, 40.83], [-6.57, 0.71, 40.65], [-0.76, 5.28, 40.67], [-6.41, 2.83, 40.43], [-3.74, 3.07, 40.29], [-4.36, 0.91, 40.11], [-1.67, 2.5, 39.51], [-0.33, 5.6, 39.15], [-6.7, 0.92, 38.53], [-7.28, 3.1, 38.36], [-4.59, 2.82, 38.2], [-1.29, 2.15, 37.98], [-4.5, 0.7, 37.98], [-8.8, -1.58, 37.78], [-3.44, 5.05, 38.08], [-2.38, 1.1, 37.44], [-6.07, -1.56, 37.47], [-1.31, 5.52, 37.19], [-4.53, 4.15, 37.28], [-1.25, 3.38, 36.89], [-7.6, 0.02, 36.8], [-8.17, 2.15, 36.53], [-5.55, 0.49, 35.99], [-4.14, 4.17, 35.74], [-1.45, 5.41, 35.04], [-2.23, 3.38, 34.77], [-7.73, -0.13, 34.56], [-5.08, 1.45, 34.77], [-8.26, 2.21, 34.32], [-3.51, 1.67, 34.97], [-7.67, -2.15, 33.23], [-6.08, 2.66, 34.56], [-1.04, 1.62, 34.04], [-5.64, -1.52, 34.03], [-8.77, -0.82, 33.33], [-5.05, 0.52, 33.41], [-2.65, 0.17, 33.61], [-3.54, 4.38, 33.29], [-0.42, 3.9, 33.15]], "relaxed_positions_A": [[-5.42, 1.05, 7.52], [-7.22, 2.09, 8.06], [-7.22, 0.0, 9.94], [-7.23, 2.09, 11.83], [-5.42, 1.04, 12.27], [-7.22, 2.09, 14.01], [-5.42, 1.04, 14.45], [-7.22, 0.0, 16.35], [-5.42, 1.04, 18.24], [-7.22, 2.09, 18.69], [-5.42, 1.04, 20.43], [-7.22, 2.09, 20.87], [-7.22, 0.0, 22.77], [-7.22, 2.09, 24.66], [-5.42, 1.04, 25.11], [-7.22, 2.09, 26.85], [-5.42, 1.04, 27.32], [-7.22, -0.03, 29.2], [-5.41, 0.92, 31.27], [-7.22, 1.93, 31.65], [-1.8, 1.05, 7.52], [-3.61, 2.09, 8.06], [-3.61, 0.0, 9.94], [-3.61, 2.09, 11.83], [-1.81, 1.04, 12.27], [-3.61, 2.09, 14.01], [-1.81, 1.04, 14.45], [-3.61, 0.0, 16.35], [-1.81, 1.04, 18.24], [-3.61, 2.09, 18.69], [-1.81, 1.04, 20.43], [-3.61, 2.09, 20.87], [-3.61, 0.0, 22.77], [-3.61, 2.09, 24.66], [-1.81, 1.04, 25.11], [-3.61, 2.09, 26.85], [-1.81, 1.04, 27.26], [-3.67, -0.03, 29.19], [-1.8, 1.14, 30.78], [-3.49, 1.99, 31.64], [-3.61, 4.18, 7.52], [-5.42, -1.04, 8.06], [-5.42, 3.13, 9.94], [-5.42, -1.04, 11.83], [-3.61, 4.17, 12.27], [-5.42, -1.04, 14.01], [-3.61, 4.17, 14.45], [-5.42, 3.13, 16.35], [-3.61, 4.17, 18.24], [-5.42, -1.04, 18.69], [-3.61, 4.17, 20.43], [-5.42, -1.04, 20.87], [-5.42, 3.13, 22.77], [-5.42, -1.04, 24.66], [-3.61, 4.17, 25.11], [-5.42, -1.05, 26.85], [-3.62, 4.17, 27.3], [-5.4, 3.05, 29.25], [-3.6, 4.12, 31.27], [-5.52, -1.25, 31.62], [-7.22, -2.08, 7.52], [-9.03, -1.04, 8.06], [-9.03, -3.13, 9.94], [-0.0, 2.09, 11.83], [-7.22, -2.09, 12.27], [0.0, 2.09, 14.01], [-7.22, -2.09, 14.45], [0.0, 0.0, 16.35], [-7.22, -2.09, 18.24], [0.0, 2.09, 18.69], [-7.22, -2.09, 20.43], [0.0, 2.09, 20.87], [0.0, 0.0, 22.77], [0.0, 2.09, 24.66], [-7.22, -2.09, 25.11], [-0.01, 2.08, 26.85], [-7.21, -2.08, 27.3], [-8.99, 3.11, 29.15], [-7.24, -2.23, 31.09], [-9.0, -1.0, 31.54], [-9.03, 1.05, 7.52], [-1.8, 5.22, 8.06], [-1.81, 3.13, 9.94], [-1.81, 5.21, 11.83], [0.0, 4.17, 12.27], [-1.81, 5.21, 14.01], [0.0, 4.17, 14.45], [-1.81, 3.13, 16.35], [0.0, 4.17, 18.24], [-1.81, 5.21, 18.69], [0.0, 4.17, 20.43], [-1.81, 5.21, 20.87], [-1.81, 3.13, 22.77], [-1.81, 5.21, 24.66], [0.0, 4.17, 25.11], [-1.81, 5.22, 26.84], [-9.01, 1.04, 27.28], [-1.82, 3.24, 29.18], [-0.05, 4.25, 31.1], [-1.82, 5.52, 31.55], [-4.15, 3.75, 52.91], [-0.36, 4.15, 52.43], [-0.96, -0.03, 52.18], [-7.7, 3.06, 52.13], [-3.94, 2.34, 52.14], [-7.36, 1.01, 51.78], [-2.45, 1.65, 52.31], [-6.53, -0.95, 51.51], [-5.04, 1.13, 52.1], [-0.08, 1.48, 50.88], [-4.35, -0.99, 51.35], [-7.54, -2.07, 50.98], [-3.85, 3.0, 50.61], [-1.44, 3.18, 50.83], [-2.16, 5.36, 50.7], [-8.36, 0.75, 49.9], [-6.98, 3.66, 49.56], [-4.4, -0.94, 49.06], [-4.94, 3.14, 48.75], [-2.15, 3.44, 48.59], [-7.94, 0.98, 48.36], [-2.21, -0.71, 48.48], [-6.4, 1.52, 48.21], [-1.12, 1.12, 48.2], [-0.01, 5.08, 47.66], [-3.72, 1.59, 47.75], [-8.01, -2.4, 47.57], [-2.2, 2.17, 47.59], [-7.85, -0.29, 47.35], [-5.18, -0.04, 47.21], [-5.8, 4.05, 47.03], [-3.11, -0.62, 46.43], [-1.77, 2.48, 46.07], [-8.14, -2.2, 45.45], [-8.72, -0.02, 45.28], [-6.03, -0.3, 45.12], [-2.71, 5.3, 44.91], [-5.95, 3.85, 44.9], [-1.2, 4.68, 44.71], [-4.91, 1.95, 44.75], [-3.8, 4.3, 44.26], [-7.5, 1.58, 44.3], [-2.76, 2.4, 44.11], [-6.0, 0.95, 44.09], [-2.68, 0.29, 43.88], [-9.01, 3.14, 43.72], [-0.57, 2.2, 43.56], [-6.94, 3.78, 42.93], [-5.6, 0.62, 42.57], [-2.9, 2.2, 41.98], [-3.53, 0.03, 41.8], [-0.87, 0.28, 41.66], [-6.51, -2.17, 41.42], [-0.69, 2.4, 41.43], [-4.98, -1.61, 41.25], [-8.68, 1.18, 41.29], [-7.62, -1.18, 40.75], [-2.29, 4.74, 40.78], [-6.58, 0.72, 40.6], [-0.77, 5.3, 40.62], [-6.42, 2.84, 40.38], [-3.75, 3.09, 40.24], [-4.37, 0.93, 40.06], [-1.67, 2.51, 39.46], [-0.33, 5.61, 39.1], [-6.71, 0.93, 38.48], [-7.29, 3.11, 38.31], [-4.59, 2.83, 38.15], [-1.29, 2.15, 37.93], [-4.49, 0.72, 37.97], [-8.79, -1.55, 37.74], [-3.46, 5.08, 38.02], [-2.38, 1.08, 37.42], [-6.1, -1.57, 37.39], [-1.32, 5.5, 37.17], [-4.54, 4.17, 37.24], [-1.29, 3.38, 36.84], [-7.58, 0.04, 36.78], [-8.18, 2.15, 36.52], [-5.54, 0.52, 36.0], [-4.15, 4.18, 35.69], [-1.45, 5.42, 35.04], [-2.24, 3.4, 34.74], [-7.71, -0.12, 34.55], [-5.09, 1.45, 34.77], [-8.28, 2.22, 34.35], [-3.51, 1.71, 34.93], [-7.69, -2.16, 33.27], [-6.1, 2.66, 34.54], [-1.06, 1.64, 34.04], [-5.64, -1.53, 34.03], [-8.77, -0.81, 33.35], [-5.04, 0.5, 33.42], [-2.65, 0.18, 33.65], [-3.53, 4.41, 33.29], [-0.42, 3.92, 33.17]], "largest_force_eV_per_A": 0.007}, "notes_on_the_results": {"warnings": ["The joined cell has rearranged, moving an atom of O in Lu₂SiO₅ by 2.3 Å, and another search could end elsewhere."]}, "run_times": ["structure search with the learned potential PET-MAD and D3 (196 atoms): 590 s on 16 vCPUs (AMD EPYC).", "r²SCAN+rVV10 potentials and edges of a bulk crystal in our DFT code (10 atoms): 8 s on 16 vCPUs (AMD EPYC).", "HSE06 band edges of a bulk crystal in our DFT code (10 atoms): 9 s on 16 vCPUs (AMD EPYC).", "r²SCAN+rVV10 potentials and edges of a bulk crystal in our DFT code (32 atoms): 26 s on 16 vCPUs (AMD EPYC).", "HSE06 band edges of a bulk crystal in our DFT code (32 atoms): 62 s on 60 vCPUs (AMD EPYC).", "r²SCAN+rVV10 relaxation of a slab in our DFT code, 3 runs (96 to 196 atoms): 583 to 4,850 s each on 16 vCPUs (Intel Xeon).", "r²SCAN+rVV10 single point of a slab in our DFT code, 2 runs (96 to 196 atoms): 326 to 2,535 s each on 16 vCPUs (Intel Xeon).", "r²SCAN+rVV10 relaxation of a slab in our DFT code (100 atoms): 96 s on 16 vCPUs (Intel Xeon).", "r²SCAN+rVV10 single point of a slab in our DFT code (100 atoms): 166 s on 16 vCPUs (Intel Xeon)."]}